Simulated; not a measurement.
{"series": "Adsorption of water and the alcohols, ROH, on Si(100)-(2×1), with one Cl on each dimer atom", "what_changes": "the group R", "about": "These values are gathered from the members' own records, and the series may have further members that aren't given here. A pair of members is compared in the methods that have both. The methods disagree on it if two put it in opposite orders, each by more than any stated margin, and it's otherwise too close to tell if one is within that margin. Signs are counted likewise. A percentage is null where the mean size is within the margin. Agreement between methods doesn't show that they're right.", "quantities": [{"quantity": "adsorption energy, in eV", "methods_and_checks": ["Plane-wave PAW DFT, with one adsorbate in a periodic slab's cell. A learned potential proposed the poses, r²SCAN+rVV10 relaxed the best, and the other functionals took its lowest structure, which they relaxed again on metals and left as it was elsewhere, so another form may be lower in them. Each value is for the lowest structure found in which the adsorbate stays whole, counted from the clean slab and the free adsorbate, and is negative for binding. A member that reacted in every start, or in effect in its lowest structure, is missing. Reactions weren't searched for and no barrier was calculated, so a member with no remark on a lower product may be only metastable too. Members can also differ in their cell, as each one's coverage shows, and unlike surfaces in their slab's thickness and in how fully they're ended."], "members": [{"member": "H2O", "note": "0.8 per nm²; hydrogen-bonded, reaching below the outermost atoms; its class is unchecked against measurements", "r²SCAN+rVV10": -0.39, "rev-vdW-DF2": -0.32, "RPBE-D3": -0.2, "HSE06-D3": -0.32, "ωB97M-V": -0.44}, {"member": "MeOH", "note": "0.8 per nm²; no bond to the surface; its class is unchecked against measurements", "r²SCAN+rVV10": -0.23, "rev-vdW-DF2": -0.18, "RPBE-D3": -0.19, "HSE06-D3": -0.19, "ωB97M-V": -0.21}, {"member": "EtOH", "note": "0.8 per nm²; no bond to the surface; its class is unchecked against measurements", "r²SCAN+rVV10": -0.25, "rev-vdW-DF2": -0.2, "RPBE-D3": -0.21, "HSE06-D3": -0.23, "ωB97M-V": -0.25}, {"member": "iPrOH", "note": "0.8 per nm²; no bond to the surface; its class is unchecked against measurements", "r²SCAN+rVV10": -0.29, "rev-vdW-DF2": -0.25, "RPBE-D3": -0.25, "HSE06-D3": -0.28, "ωB97M-V": -0.31}, {"member": "phenol", "note": "0.8 per nm²; no bond to the surface; its class is unchecked against measurements", "r²SCAN+rVV10": -0.35, "rev-vdW-DF2": -0.31, "RPBE-D3": -0.32, "HSE06-D3": -0.37, "ωB97M-V": -0.38}], "agreement": {"margin": 0.05, "all methods": {"on_each_member's_sign": {"agree": 5, "disagree": 0}, "on_each_pair's_order": {"agree": 4, "disagree": 1, "too_close_to_tell": 5}}, "rev-vdW-DF2 against r²SCAN+rVV10": {"on_each_member's_sign": {"agree": 5, "disagree": 0}, "on_each_pair's_order": {"agree": 7, "disagree": 0, "too_close_to_tell": 3}, "mean_difference": 0.05, "mean_absolute_difference_as_percent_of_the_mean_size": 16.6, "mean_absolute_difference_in_changes_between_members_as_percent_of_their_mean_size": 16.7}, "RPBE-D3 against r²SCAN+rVV10": {"on_each_member's_sign": {"agree": 5, "disagree": 0}, "on_each_pair's_order": {"agree": 4, "disagree": 0, "too_close_to_tell": 6}, "mean_difference": 0.068, "mean_absolute_difference_as_percent_of_the_mean_size": 22.5, "mean_absolute_difference_in_changes_between_members_as_percent_of_their_mean_size": 76.2}, "HSE06-D3 against r²SCAN+rVV10": {"on_each_member's_sign": {"agree": 5, "disagree": 0}, "on_each_pair's_order": {"agree": 6, "disagree": 0, "too_close_to_tell": 4}, "mean_difference": 0.024, "mean_absolute_difference_as_percent_of_the_mean_size": 10.6, "mean_absolute_difference_in_changes_between_members_as_percent_of_their_mean_size": 50.0}, "ωB97M-V against r²SCAN+rVV10": {"on_each_member's_sign": {"agree": 5, "disagree": 0}, "on_each_pair's_order": {"agree": 7, "disagree": 0, "too_close_to_tell": 3}, "mean_difference": -0.016, "mean_absolute_difference_as_percent_of_the_mean_size": 7.9, "mean_absolute_difference_in_changes_between_members_as_percent_of_their_mean_size": 40.5}}}]}